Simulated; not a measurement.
{"title": "Diffusion of Br through PtAl₂, as an interstitial", "series": ["Br in intermetallic compounds, between the sites", "Light impurities in PtAl₂, between the sites"], "method": "Plane-wave PAW DFT in VASP 6.6.1, in a neutral periodic cell of the ideal crystal, of fixed size, with no spin–orbit coupling. The supercells have no spin, though PBEsol tested the guest's main structures for a moment. The learned potentials PET-OMat-S 1.0 and PET-MAD-S 1.6 proposed structures and shaped the optimiser's steps, and give none of the values. r²SCAN relaxed them with quicker settings: a coarse 2×2×2 k-mesh, a smearing of 0.2 eV, a cutoff of 400 eV, and softer PAW datasets, some with fewer semicore shells. Those also gave the guest's force constants, by central differences with the host held still. Its final energies are single points at 500 eV, with the recommended or harder datasets, on a 5×5×5 mesh in the coarse mesh's density (Harris's energy), extrapolated from a smearing of 0.1 eV to none. For those each structure was given any symmetry that it had within 0.1 Å, and stretched to those datasets' lattice, which was relaxed at 800 eV. r²SCAN+rVV10, PBEsol and RPBE gave single points at those structures on the coarse mesh, stretched to each one's own lattice (for r²SCAN+rVV10 only to first order, by the pressure), and take r²SCAN's correction for the mesh and its force constants. Each relaxed its own gases and elements.", "search": "Between them the potentials found 40 forms and tried 190 paths. r²SCAN's runs on those that could matter numbered 64 for single points, 3 for relaxations and 2 for searches for saddles. Each new saddle that converged was followed down to its ends. Twenty random cases were searched again, harder and from another seed but with the same potentials. They gave no path that was over 0.02 eV (1%) lower. The guest may push out a host atom that stays near, but the crystal has no other defect. In a real film, grain boundaries are often much faster than the lattice.", "definitions": "A migration barrier is the highest saddle of the lowest path found on which the guest can travel without end in those directions, over its lowest form. Directions are on the conventional cell's three axes. The diffusivity is a lone interstitial's, from harmonic transition-state theory for each hop found, summed over the crystal's network of them. It counts only the guest's own vibrations, and leaves out the host's, tunnelling, recrossing, expansion, melting and changes of phase. The theory fails where a barrier is under a few kT, and an error of 0.1 eV is 0.75 decades at 400 °C. The activation energy and D₀ are those of the tangent to ln D against 1/kT. The permeability is the interstitials' steady flux times a film's thickness, with 1 bar of each named gas on one side and no guest on the other. It assumes a dilute solution, surfaces in equilibrium with the gases, and that no compound of the guest forms, so under a reactive gas it's only a coefficient, to be scaled down to the guest's real activity. A relaxation volume is the defect's swelling of the crystal at a fixed shape: the rise in the cell's pressure times its volume, over the bulk modulus for an even scaling of the perfect crystal. A free crystal's can differ much where the crystal is anisotropic or its atoms shift under pressure, and a small one even in sign. The strain energy is roughly what the even swelling would release, and hasn't been taken off.", "known_errors": "We found no sound measurement for this sort of guest and host, so these values are unchecked. In tests, a still finer mesh moved barriers by up to 0.04 eV (3%) in eight cases, harder datasets at 600 eV by up to 0.01 eV (1%) in six, and a self-consistent density by as much in five. The fine mesh's own correction can be 0.2 eV (about 10%), so the path that the coarse one chose may not be quite the lowest. The cell's size wasn't tested. Relaxation volumes come from the coarse mesh, and were up to 12% off for five interstitials, and probably about 20% for copper's vacancy, though one doubtful test gave 50%. A hop that seemed to lie well under the highest had only one single point, which can miss its top.", "doubts": ["Some of these results are doubtful; see the notes after them."], "host": {"name": "PtAl₂", "structure": "fluorite", "space_group": "Fm-3m (225)", "r²SCAN lattice constants, Å": [5.902, 5.902, 5.902], "r²SCAN bulk modulus, under a uniform stretch with no relaxation, GPa": 143, "supercell": "96 sites, about 12 Å or more from their images", "formation energy, eV per atom": {"r²SCAN": -0.98, "r²SCAN+rVV10": -0.95, "PBEsol": -0.87, "RPBE": -0.89}, "r²SCAN mean Bader charges, e": {"Pt": -3.83, "Al": 1.91}}, "traps": "In r²SCAN, the Al vacancy binds this guest by 0.95 eV. In r²SCAN, the Pt vacancy binds this guest by 2.44 eV. Such traps lower the effective diffusivity, but not the steady permeation by interstitials.", "values": {"migration barrier in all three dimensions, eV": {"static": {"r²SCAN": 2.71, "r²SCAN+rVV10": 2.76, "PBEsol": 2.54, "RPBE": 2.28}, "with zero-point energies": {"r²SCAN": 2.71, "r²SCAN+rVV10": 2.76, "PBEsol": 2.53, "RPBE": 2.28}}, "agreement": "r²SCAN, r²SCAN+rVV10, PBEsol and RPBE put the lowest static barrier from 2.28 to 2.76 eV, a spread of 18% of r²SCAN's value.", "diffusivity": {"log₁₀ D, with D in m²/s": {"100 °C": {"r²SCAN": -43.0, "r²SCAN+rVV10": -43.6, "PBEsol": -40.7, "RPBE": -37.2}, "400 °C": {"r²SCAN": -26.7, "r²SCAN+rVV10": -27.1, "PBEsol": -25.5, "RPBE": -23.5}, "800 °C": {"r²SCAN": -19.2, "r²SCAN+rVV10": -19.5, "PBEsol": -18.5, "RPBE": -17.2}}, "activation energy at 400 °C, eV": {"r²SCAN": 2.69, "r²SCAN+rVV10": 2.74, "PBEsol": 2.52, "RPBE": 2.26}, "log₁₀ D₀ at 400 °C, with D₀ in m²/s": {"r²SCAN": -6.5, "r²SCAN+rVV10": -6.6, "PBEsol": -6.6, "RPBE": -6.6}}, "log₁₀ of the permeability, in atoms m⁻¹ s⁻¹": {"under Br₂": {"100 °C": {"r²SCAN": -33.2, "r²SCAN+rVV10": -31.3, "PBEsol": -27.1, "RPBE": -32.4}, "400 °C": {"r²SCAN": -10.1, "r²SCAN+rVV10": -9.1, "PBEsol": -6.8, "RPBE": -9.7}, "800 °C": {"r²SCAN": 0.6, "r²SCAN+rVV10": 1.2, "PBEsol": 2.7, "RPBE": 0.9}}, "under HBr and H₂": {"100 °C": {"r²SCAN": -40.9, "r²SCAN+rVV10": -38.9, "PBEsol": -34.6, "RPBE": -39.2}, "400 °C": {"r²SCAN": -14.6, "r²SCAN+rVV10": -13.5, "PBEsol": -11.2, "RPBE": -13.7}, "800 °C": {"r²SCAN": -2.3, "r²SCAN+rVV10": -1.7, "PBEsol": -0.2, "RPBE": -1.8}}}}, "the lowest form, in r²SCAN": {"form": "The guest is on a site of Pt, 0.5 Å from its centre. An atom of Pt (3.4 Å from the guest) lies off the sites, or shares one.", "guest's nearest atoms' distances, Å": {"Al": [2.69, 2.69, 2.69, 2.69, 3.14, 3.14, 3.14, 3.14], "Pt": [3.42]}, "guest's Bader charge, e": -1.07, "guest's Bader volume, Å³": 28.2, "quanta of the guest's vibrations, meV": [11, 11, 16], "relaxation volume, Å³": 22.3, "strain energy of the fixed cell, eV": 0.13, "atoms around the guest (x y z from it, Å)": "Al -1.69 1.24 -1.69; Al 1.69 1.24 -1.69; Al -1.69 1.24 1.69; Al 1.69 1.24 1.69; Al -1.64 -2.12 -1.64; Al 1.64 -2.12 -1.64; Al -1.64 -2.12 1.64; Al 1.64 -2.12 1.64; Pt 0.00 -3.42 0.00"}, "the highest saddle for travel in all three dimensions, in r²SCAN": {"on a hop in which": "the guest moves 2.61 Å, an atom of Al moves 2.51 Å and an atom of Al moves 2.51 Å", "form": "The guest lies 1.64 Å from the nearest site, which is one of Al. Sites with no atom of their own within 0.7 Å: Al (1.6 Å from the guest), Al (1.6 Å from the guest). An atom of Al (2.4 Å from the guest) lies off the sites, or shares one. An atom of Al (2.4 Å from the guest) lies off the sites, or shares one.", "guest's nearest atoms' distances, Å": {"Al": [2.43, 2.43, 2.98, 2.98, 3.13, 3.13], "Pt": [2.57, 2.57]}, "guest's Bader charge, e": -0.72, "guest's Bader volume, Å³": 21.9, "quanta of the guest's vibrations, meV": [13, 16, 28], "relaxation volume, Å³": 28.2, "strain energy of the fixed cell, eV": 0.22, "atoms around the guest (x y z from it, Å)": "Al -2.14 -0.12 -1.14; Al 2.14 1.14 0.12; Pt -0.13 -1.25 -2.25; Pt 0.13 2.25 1.25; Al -1.52 0.53 2.51; Al 1.52 -2.51 -0.53; Al 1.55 0.50 2.68; Al -1.55 -2.68 -0.50; Pt -3.06 -1.03 0.97; Pt 3.06 -0.97 1.03"}, "path": {"about": "These hops can be repeated without end, with any steps between forms that differ by under 0.35 Å, which are taken to have no barrier and aren't listed. Energies here are r²SCAN's with the quicker settings, which can be 0.1 eV or more off, over form A, which is the lowest. A form with no energy wasn't fully relaxed in DFT, and its shape may be a learned potential's. A is in none of these hops, so the barrier includes their forms' height over it, and reaching them from A may cost more.", "forms": {"A": {"energy, eV": 0.0, "form": "The guest is on a site of Pt, 0.5 Å from its centre. An atom of Pt (3.4 Å from the guest) lies off the sites, or shares one.", "guest's nearest atoms' distances, Å": {"Al": [2.69, 2.69, 2.69, 2.69, 3.14, 3.14, 3.14, 3.14], "Pt": [3.42]}}, "B": {"energy, eV": 2.05, "form": "The guest is on a site of Al, 0.35 Å from its centre. An atom of Al (2.9 Å from the guest) lies off the sites, or shares one.", "guest's nearest atoms' distances, Å": {"Pt": [2.52, 2.78, 2.78, 2.78], "Al": [2.87, 2.87, 2.87, 2.92]}}}, "hops": [{"from": "B", "to": "B", "in which": "the guest moves 2.61 Å, an atom of Al moves 2.51 Å and an atom of Al moves 2.51 Å", "top, eV": 2.75}]}, "notes_on_the_results": {"doubts": ["In the lowest interstitial at least one of the host's atoms has left its own site, which may take a high barrier. The values assume that such an atom stays near, though it may go off altogether and leave the guest with a vacancy. By the quicker settings, the guest in the undisturbed crystal lies about 3.3 eV higher, and would have a higher solution energy, a stronger binding to vacancies and perhaps a lower barrier, by up to that much.", "At a limiting saddle it's mostly the host's atoms that move, so its prefactor assumes a quantum of 20 meV for them."]}, "run_times": ["a perfect crystal, relaxed in r²SCAN in VASP, 4 runs (1 to 3 atoms): 50 to 246 s each on 32 vCPUs (AMD EPYC).", "a perfect crystal, relaxed in PBEsol in VASP, 3 runs (1 to 3 atoms): 27 to 56 s each on 32 vCPUs (AMD EPYC).", "a perfect crystal, relaxed in RPBE in VASP, 3 runs (1 to 3 atoms): 27 to 145 s each on 32 vCPUs (AMD EPYC).", "a perfect crystal, relaxed in r²SCAN+rVV10 in VASP, 3 runs (1 to 3 atoms): 52 to 120 s each on 32 vCPUs (AMD EPYC).", "a reference gas, relaxed in r²SCAN in VASP, with its vibrations, 3 runs (2 atoms): 171 to 225 s each on 16 vCPUs (AMD EPYC).", "a reference gas, relaxed in PBEsol in VASP, with its vibrations, 3 runs (2 atoms): 78 to 195 s each on 16 vCPUs (AMD EPYC).", "a reference gas, relaxed in RPBE in VASP, with its vibrations, 3 runs (2 atoms): 80 to 177 s each on 16 vCPUs (AMD EPYC).", "a reference gas, relaxed in r²SCAN+rVV10 in VASP, with its vibrations, 3 runs (2 atoms): 389 to 766 s each on 16 vCPUs (AMD EPYC).", "single points in r²SCAN and r²SCAN+rVV10 in VASP, with Bader charges by critic2, and r²SCAN's levels on the fine mesh, 4 runs (96 to 97 atoms): 1,624 to 3,301 s each on 32 vCPUs (AMD EPYC, Intel Xeon).", "a PBEsol single point in VASP, on the coarse mesh, 4 runs (96 to 97 atoms): 260 to 347 s each on 16 vCPUs (AMD EPYC).", "a RPBE single point in VASP, on the coarse mesh, 4 runs (96 to 97 atoms): 304 to 573 s each on 16 vCPUs (AMD EPYC, Intel Xeon).", "a search for forms and paths with the learned potential PET-OMat-S 1.0, which only proposes structures (97 atoms): 1,216 s on 8 vCPUs (Intel Xeon).", "a search for forms and paths with the learned potential PET-MAD-S 1.6, which only proposes structures (97 atoms): 1,148 s on 8 vCPUs (AMD EPYC).", "the choice of the next runs, with any further paths from the learned potential PET-OMat-S 1.0, 9 runs: 3 to 8 s each on 4 vCPUs (AMD EPYC).", "a r²SCAN single point in VASP, to screen a proposed structure, 64 runs (97 atoms): 209 to 969 s each on 16 vCPUs (AMD EPYC, Intel Xeon).", "a r²SCAN relaxation in VASP, with the guest's force constants, 3 runs (97 atoms): 860 to 1,172 s each on 32 vCPUs (AMD EPYC, Intel Xeon).", "a r²SCAN search for a saddle in VASP, with the guest's force constants and a descent to its ends, 2 runs (97 atoms): 3,170 to 4,821 s each on 32 vCPUs (AMD EPYC).", "PBEsol single points in VASP, with and without spin, 2 runs (97 atoms): 636 to 1,061 s each on 16 vCPUs (AMD EPYC)."]}